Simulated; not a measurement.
{"material": "P2₁/c La₂SiO₅(10-1) on P4₃2₁2 ZnP₂(001)", "family": "junctions of semiconductors and insulators", "design": {"substrate": "ZnP2", "film": "La2SiO5", "fit": 1}, "method": "One abrupt interface between two stoichiometric slabs in vacuum, at 0 K, with the film strained to the substrate. Indices are on the axes of each space group's standard setting. Each crystal was relaxed beforehand in r²SCAN+rVV10 in VASP. The learned potential PET-MAD ranked its faces and endings, and with D3 chose the arrangement, and but for magnetic metals and some other magnets set the film's thinning and inner displacements and each slab's far face, which DFT holds as they are. r²SCAN+rVV10 in our DFT code (PAW, 480 eV, dipole correction) relaxed up to 6 Å on each side of the interface, and the same atoms of each slab alone, for up to three pairs of endings. The values are those of the pair with the highest work of separation less the cost of its two cuts, which is the potential's less what the bare slabs gain in DFT. Band edges are those of the unstrained bulk crystals in HSE06, plus any spin–orbit shift from r²SCAN in VASP, lined up by the atoms' potentials in each slab's middle, and followed to the interface along any field there.", "check_against_measurements": {"summary": "The valence offsets were compared with published measurements on 103 pairs, whatever face was measured, and the conduction offsets on 40, many of them derived from measured gaps. They were 0.91 and 0.93 eV off (root mean square). Half of the valence offsets were within 0.38 eV, but 19 missed by over 1 eV, and the worst by 3.9 eV. Sorted afterwards, those with a face that is said to be made neutral by a partly filled plane, or with a warning of a field, did no better than predicting no change, and those with a gap of over 6 eV were about 1.2 eV off. The work and the dipole are unchecked. About a fifth of the library was added after this comparison: most of its magnets, ordered alloys and semimetals, every crystal of over 24 atoms, and those with Pr, Nd or a noble gas.", "properties": {"valence offset": {"bar": "missed, with a mean error in a change of 0.92 eV, against a bar of 0.35 and 1.76 for predicting no change", "least_change_taken_as_resolved": "0.95 eV"}, "conduction offset": {"bar": "missed, with a mean error in a change of 0.70 eV, against a bar of 0.35 and 1.42 for predicting no change", "least_change_taken_as_resolved": "0.95 eV"}}}, "warnings": ["Only those faces of La₂SiO₅ that have small cells were tried, so it may have one of lower energy.", "Nothing tests how far the two crystals would react in time, or whether this interface could be grown. Other faces, endings or oxygen contents can give very different values."], "substrate": {"formula": "ZnP2", "space_group": "P4_32_12", "lattice_lengths_A": [5.037, 5.037, 18.366], "face": "(001)", "cells_in_the_ending": 1, "outer_planes_before_relaxing": "ZnP, P₂ at 1.4 Å, ZnP at 2.7 Å", "on_the_relaxed_bare_face": "each element's outermost atom lies at a depth of 0.0 Å for P and 0.4 Å for Zn", "hse06_gap_eV": 2.12, "r2scan_rvv10_gap_without_spin_orbit_coupling_eV": 1.59, "spin_orbit_coupling_included": true, "bare_ionisation_energy_eV": 5.39, "bare_electron_affinity_eV": 3.27}, "film": {"formula": "La2SiO5", "space_group": "P2_1/c", "lattice_lengths_A": [9.279, 7.502, 7.012], "face": "(10-1)", "cells_in_the_ending": 1, "outer_planes_before_relaxing": "O₂, O₃ at 0.4 Å, La₂Si at 1.0 Å, La₂Si at 1.3 Å", "on_the_relaxed_bare_face": "each element's outermost atom lies at a depth of 0.0 Å for O, 0.8 Å for La and 1.0 Å for Si", "note": "The lattice lengths are the unstrained crystal's, and the bare levels the strained film's.", "hse06_gap_eV": 6.24, "r2scan_rvv10_gap_without_spin_orbit_coupling_eV": 5.07, "spin_orbit_coupling_included": true, "bare_ionisation_energy_eV": 6.88, "bare_electron_affinity_eV": 0.64}, "fit": "2 cells of La₂SiO₅(10-1) on 6 of ZnP₂(001), with [101] along [100], in 152.2 Å² and 336 atoms; the film is strained by +4.0% and +0.7% in the plane and −1.6% along its normal", "values": {"valence_offset_eV": -2.53, "conduction_offset_eV": 1.59, "work_of_separation_J_per_m2": 0.76, "shortest_distance_across_A": 2.02, "interface_dipole_eV": -1.04, "alignment": "straddling (type I), with the lower conduction edge in ZnP₂ and the higher valence edge in ZnP₂"}, "standard_errors": {}, "definitions": {"valence_offset_eV": "The film's valence edge less the substrate's.", "conduction_offset_eV": "The film's conduction edge less the substrate's.", "work_of_separation_J_per_m2": "The energy to part the interface into two relaxed slabs, with the film still strained.", "shortest_distance_across_A": "The shortest distance between an atom of the substrate and one of the film.", "interface_dipole_eV": "How far joining raises the film's levels against the substrate's, from where a common vacuum level puts them."}, "search": ["the learned potential PET-MAD, with D3's dispersion, relaxed 32 placings, and has a work of separation of 0.82 J/m² for this one", "ZnP₂ ends, before relaxing and in one cell of its face, in ZnP, P₂ at 1.4 Å, ZnP at 2.7 Å", "La₂SiO₅ ends, before relaxing and in one cell of its face, in O₂, O₃ at 0.4 Å, La₂Si at 1.0 Å, La₂Si at 1.3 Å"], "other_endings": [], "bonding": "shortest distance across 2.02 Å (O–Zn, the film's atom first); contacts within 1.17 times their covalent radii and 0.7 Å of both atoms' shortest: O–Zn 3.9 per nm² at 2.02–2.09 Å, La–P 3.9 per nm² at 3.03–3.28 Å", "structure": {"cell_A": [[10.073, 0.0, 0.0], [0.0, 15.11, 0.0], [0.0, 0.0, 50.4]], "symbols": "Zn P P P P Zn Zn P P P P Zn Zn P P P P Zn Zn P P P P Zn Zn P P P P Zn Zn P P P P Zn Zn P P P P Zn Zn P P P P Zn Zn P P P P Zn Zn P P P P Zn Zn P P P P Zn Zn P P P P Zn Zn P P P P Zn Zn P P P P Zn Zn P P P P Zn Zn P P P P Zn Zn P P P P Zn Zn P P P P Zn Zn P P P P Zn Zn P P P P Zn Zn P P P P Zn Zn P P P P Zn Zn P P P P Zn Zn P P P P Zn O O O O O La La Si Si La La O O O O O O O O O O La La Si Si La La O O O O O O O O O O La La Si Si La La O O O O O O O O O O La La Si Si La La O O O O O O O O O O La La Si Si La La O O O O O O O O O O La La Si Si La La O O O O O O O O O O La La Si Si La La O O O O O O O O O O La La Si Si La La O O O O O O O O O O La La Si Si La La O O O O O O O O O O La La Si Si La La O O O O O O O O O O La La Si Si La La O O O O O O O O O O La La Si Si La La O O O O O", "substrate_atoms": 144, "positions_from_the_learned_potential_A": [[2.03, 4.4, 7.67], [3.63, 1.01, 7.26], [2.63, 2.39, 8.61], [0.03, 0.04, 8.65], [0.97, 1.59, 9.85], [4.34, 3.27, 10.0], [1.74, 0.68, 11.85], [3.43, 4.04, 12.0], [5.0, 4.94, 13.2], [2.56, 2.42, 13.23], [4.12, 1.52, 14.43], [0.77, 3.2, 14.58], [3.2, 0.77, 16.44], [1.52, 4.12, 16.6], [2.42, 2.56, 17.79], [4.94, 5.0, 17.82], [4.04, 3.43, 19.04], [0.7, 1.76, 19.15], [3.32, 4.29, 21.11], [1.7, 1.05, 21.13], [0.09, 0.06, 22.16], [2.48, 2.58, 22.55], [0.84, 3.46, 23.66], [4.51, 1.95, 23.7], [2.03, 9.44, 7.67], [3.63, 6.05, 7.26], [2.63, 7.43, 8.61], [0.03, 5.07, 8.65], [0.97, 6.63, 9.85], [4.34, 8.3, 10.0], [1.74, 5.72, 11.85], [3.43, 9.07, 12.0], [5.0, 9.98, 13.2], [2.56, 7.46, 13.23], [4.12, 6.56, 14.43], [0.77, 8.24, 14.58], [3.2, 5.81, 16.44], [1.52, 9.16, 16.6], [2.42, 7.6, 17.79], [4.94, 10.03, 17.82], [4.03, 8.47, 19.03], [0.69, 6.76, 19.18], [3.24, 9.33, 21.06], [1.61, 5.95, 21.16], [0.02, 4.98, 22.26], [2.36, 7.62, 22.44], [0.84, 8.52, 23.68], [4.18, 7.01, 23.81], [2.03, 14.48, 7.67], [3.63, 11.08, 7.26], [2.63, 12.47, 8.61], [0.03, 10.11, 8.65], [0.97, 11.66, 9.85], [4.34, 13.34, 10.0], [1.74, 10.75, 11.85], [3.43, 14.11, 12.0], [5.0, 15.01, 13.2], [2.56, 12.5, 13.23], [4.12, 11.59, 14.43], [0.77, 13.27, 14.58], [3.2, 10.85, 16.44], [1.52, 14.2, 16.6], [2.42, 12.63, 17.79], [4.94, 15.07, 17.82], [4.07, 13.49, 19.0], [0.69, 11.79, 19.18], [3.33, 14.43, 20.99], [1.54, 11.0, 21.21], [10.03, 10.21, 22.5], [2.53, 12.64, 22.31], [1.13, 13.77, 23.45], [4.23, 11.84, 23.75], [7.07, 4.4, 7.67], [8.67, 1.01, 7.26], [7.67, 2.39, 8.61], [5.07, 0.04, 8.65], [6.01, 1.59, 9.85], [9.38, 3.27, 10.0], [6.78, 0.68, 11.85], [8.47, 4.04, 12.0], [10.03, 4.94, 13.2], [7.6, 2.42, 13.23], [9.16, 1.52, 14.43], [5.81, 3.2, 14.58], [8.24, 0.77, 16.44], [6.56, 4.12, 16.6], [7.46, 2.56, 17.79], [9.98, 5.0, 17.82], [9.09, 3.41, 19.0], [5.72, 1.74, 19.18], [8.27, 4.29, 20.97], [6.59, 0.95, 21.2], [5.03, 0.05, 22.42], [7.49, 2.59, 22.41], [6.07, 3.72, 23.6], [9.23, 1.54, 23.68], [7.07, 9.44, 7.67], [8.67, 6.05, 7.26], [7.67, 7.43, 8.61], [5.07, 5.07, 8.65], [6.01, 6.63, 9.85], [9.38, 8.3, 10.0], [6.78, 5.72, 11.85], [8.47, 9.07, 12.0], [10.03, 9.98, 13.2], [7.6, 7.46, 13.23], [9.16, 6.56, 14.43], [5.81, 8.24, 14.58], [8.24, 5.81, 16.44], [6.56, 9.16, 16.6], [7.46, 7.6, 17.79], [9.98, 10.03, 17.82], [9.09, 8.47, 19.03], [5.71, 6.79, 19.13], [8.31, 9.4, 21.05], [6.61, 5.99, 21.08], [5.07, 5.21, 22.38], [7.49, 7.59, 22.31], [6.09, 8.55, 23.61], [9.28, 6.75, 23.54], [7.07, 14.48, 7.67], [8.67, 11.08, 7.26], [7.67, 12.47, 8.61], [5.07, 10.11, 8.65], [6.01, 11.66, 9.85], [9.38, 13.34, 10.0], [6.78, 10.75, 11.85], [8.47, 14.11, 12.0], [10.03, 15.01, 13.2], [7.6, 12.5, 13.23], [9.16, 11.59, 14.43], [5.81, 13.27, 14.58], [8.24, 10.85, 16.44], [6.56, 14.2, 16.6], [7.46, 12.63, 17.79], [9.98, 15.07, 17.82], [9.08, 13.48, 19.01], [5.73, 11.8, 19.18], [8.25, 14.39, 20.99], [6.59, 11.04, 21.2], [5.05, 10.08, 22.4], [7.4, 12.7, 22.45], [5.91, 13.6, 23.73], [9.4, 12.35, 23.54], [6.63, 14.43, 43.14], [0.19, 2.63, 42.86], [2.73, 1.38, 42.63], [8.07, 4.44, 42.58], [2.89, 5.28, 42.45], [8.0, 1.37, 42.31], [4.28, 14.67, 42.23], [7.21, 5.73, 42.11], [1.28, 1.78, 41.99], [4.08, 3.41, 41.81], [0.37, 4.83, 41.84], [5.74, 1.58, 41.56], [0.44, 0.55, 41.38], [5.84, 5.27, 41.28], [8.27, 14.2, 41.21], [1.76, 2.97, 40.91], [8.15, 1.91, 40.07], [1.63, 5.9, 39.74], [4.09, 14.78, 39.76], [9.53, 4.27, 39.64], [4.33, 3.39, 39.5], [9.55, 14.88, 39.28], [5.81, 1.5, 39.15], [8.74, 3.02, 38.99], [2.73, 14.34, 38.91], [5.68, 5.29, 38.77], [1.96, 3.62, 38.63], [7.12, 14.74, 38.39], [1.97, 0.5, 38.27], [7.38, 3.48, 38.18], [9.8, 2.13, 38.11], [3.33, 5.68, 37.83], [9.68, 14.32, 36.94], [3.21, 2.76, 36.66], [5.63, 1.41, 36.6], [0.98, 4.37, 36.51], [5.85, 5.25, 36.38], [0.97, 1.27, 36.12], [7.34, 14.71, 36.01], [0.19, 5.63, 35.88], [4.27, 1.87, 35.78], [7.21, 3.39, 35.63], [3.51, 5.06, 35.52], [8.66, 1.49, 35.26], [3.48, 0.63, 35.13], [8.91, 5.24, 35.04], [1.27, 14.05, 34.99], [4.86, 2.98, 34.7], [1.13, 1.91, 33.81], [4.72, 5.95, 33.53], [7.16, 14.76, 33.47], [2.51, 4.26, 33.38], [7.4, 3.4, 33.25], [2.47, 14.94, 33.0], [8.85, 1.5, 32.88], [1.71, 3.02, 32.74], [5.79, 14.37, 32.63], [8.72, 5.29, 32.5], [5.01, 3.62, 32.39], [0.14, 14.75, 32.13], [5.0, 0.52, 32.0], [0.36, 3.48, 31.91], [2.78, 2.13, 31.85], [6.38, 5.68, 31.57], [2.66, 14.32, 30.68], [6.3, 2.82, 30.42], [8.67, 1.41, 30.33], [4.08, 4.45, 30.2], [8.9, 5.27, 30.1], [4.03, 1.24, 29.9], [0.31, 14.7, 29.74], [3.26, 5.68, 29.57], [7.3, 1.86, 29.53], [0.16, 3.4, 29.37], [6.5, 5.02, 29.25], [1.5, 1.47, 28.92], [6.41, 0.65, 28.98], [1.91, 5.22, 28.74], [4.35, 14.09, 28.89], [7.93, 2.94, 28.42], [4.03, 1.8, 27.69], [7.74, 5.88, 27.3], [0.16, 14.55, 27.19], [5.71, 3.94, 27.08], [0.24, 3.5, 26.96], [5.26, 14.78, 26.72], [1.72, 1.41, 26.62], [4.61, 2.86, 26.58], [8.86, 14.36, 26.27], [1.72, 5.21, 26.18], [8.04, 3.59, 26.15], [2.98, 14.63, 26.22], [8.79, 0.68, 25.43], [3.22, 3.48, 26.0], [5.29, 1.77, 25.55], [9.27, 5.77, 25.28], [6.63, 6.87, 43.14], [0.19, 10.19, 42.86], [2.73, 8.94, 42.63], [8.07, 12.0, 42.58], [2.89, 12.84, 42.45], [8.0, 8.92, 42.31], [4.28, 7.11, 42.23], [7.21, 13.29, 42.11], [1.28, 9.34, 41.99], [4.08, 10.97, 41.81], [0.37, 12.39, 41.84], [5.74, 9.14, 41.56], [0.44, 8.1, 41.38], [5.84, 12.82, 41.28], [8.27, 6.64, 41.21], [1.76, 10.53, 40.91], [8.15, 9.46, 40.07], [1.63, 13.45, 39.74], [4.09, 7.22, 39.76], [9.53, 11.83, 39.64], [4.33, 10.95, 39.5], [9.55, 7.33, 39.28], [5.81, 9.05, 39.15], [8.74, 10.58, 38.99], [2.73, 6.79, 38.91], [5.68, 12.85, 38.77], [1.96, 11.17, 38.63], [7.12, 7.18, 38.39], [1.97, 8.06, 38.27], [7.38, 11.03, 38.18], [9.8, 9.69, 38.11], [3.33, 13.24, 37.83], [9.68, 6.77, 36.94], [3.21, 10.32, 36.66], [5.63, 8.97, 36.6], [0.98, 11.93, 36.51], [5.85, 12.8, 36.38], [0.97, 8.83, 36.12], [7.34, 7.16, 36.01], [0.19, 13.19, 35.88], [4.27, 9.43, 35.78], [7.21, 10.94, 35.63], [3.51, 12.62, 35.52], [8.66, 9.04, 35.26], [3.48, 8.19, 35.13], [8.91, 12.8, 35.04], [1.27, 6.5, 34.99], [4.86, 10.53, 34.7], [1.13, 9.47, 33.81], [4.72, 13.5, 33.53], [7.16, 7.21, 33.47], [2.51, 11.82, 33.38], [7.4, 10.96, 33.25], [2.47, 7.38, 33.0], [8.85, 9.06, 32.88], [1.71, 10.57, 32.74], [5.79, 6.81, 32.63], [8.72, 12.84, 32.5], [5.01, 11.17, 32.39], [0.14, 7.19, 32.13], [5.0, 8.07, 32.0], [0.36, 11.03, 31.91], [2.78, 9.69, 31.85], [6.38, 13.24, 31.57], [2.66, 6.77, 30.68], [6.31, 10.42, 30.35], [8.7, 9.05, 30.25], [3.95, 11.88, 30.31], [8.94, 12.8, 30.07], [4.02, 8.89, 29.89], [0.33, 7.14, 29.77], [3.24, 13.16, 29.65], [7.34, 9.53, 29.46], [0.22, 10.91, 29.36], [6.64, 12.79, 29.22], [1.67, 8.99, 28.99], [6.49, 8.3, 28.85], [1.9, 12.73, 28.78], [4.32, 6.58, 28.68], [7.95, 10.61, 28.34], [4.07, 9.64, 27.58], [7.57, 14.04, 27.19], [0.23, 7.08, 27.24], [5.26, 12.19, 27.3], [0.45, 10.69, 26.89], [5.65, 7.69, 26.7], [1.96, 8.93, 26.63], [4.74, 10.84, 26.64], [8.86, 6.78, 26.51], [1.67, 12.8, 26.26], [8.28, 10.54, 25.99], [3.47, 7.1, 25.72], [8.15, 8.17, 26.14], [3.53, 11.16, 25.56], [6.0, 10.02, 26.05], [9.14, 12.89, 25.52]], "relaxed_positions_A": [[2.03, 4.4, 7.67], [3.63, 1.01, 7.26], [2.63, 2.39, 8.61], [0.03, 0.04, 8.65], [0.97, 1.59, 9.85], [4.34, 3.27, 10.0], [1.74, 0.68, 11.85], [3.43, 4.04, 12.0], [5.0, 4.94, 13.2], [2.56, 2.42, 13.23], [4.12, 1.52, 14.43], [0.77, 3.2, 14.58], [3.2, 0.77, 16.44], [1.52, 4.12, 16.6], [2.42, 2.56, 17.79], [4.94, 5.0, 17.82], [4.04, 3.43, 19.04], [0.7, 1.76, 19.16], [3.33, 4.3, 21.12], [1.7, 1.08, 21.15], [0.1, 0.08, 22.19], [2.5, 2.58, 22.59], [0.86, 3.48, 23.68], [4.54, 1.98, 23.74], [2.03, 9.44, 7.67], [3.63, 6.05, 7.26], [2.63, 7.43, 8.61], [0.03, 5.07, 8.65], [0.97, 6.63, 9.85], [4.34, 8.3, 10.0], [1.74, 5.72, 11.85], [3.43, 9.07, 12.0], [5.0, 9.98, 13.2], [2.56, 7.46, 13.23], [4.12, 6.56, 14.43], [0.77, 8.24, 14.58], [3.2, 5.81, 16.44], [1.52, 9.16, 16.6], [2.42, 7.6, 17.79], [4.94, 10.03, 17.82], [4.03, 8.47, 19.03], [0.69, 6.77, 19.18], [3.24, 9.35, 21.06], [1.61, 5.96, 21.18], [0.03, 4.99, 22.27], [2.38, 7.63, 22.44], [0.88, 8.53, 23.71], [4.17, 7.01, 23.84], [2.03, 14.48, 7.67], [3.63, 11.08, 7.26], [2.63, 12.47, 8.61], [0.03, 10.11, 8.65], [0.97, 11.66, 9.85], [4.34, 13.34, 10.0], [1.74, 10.75, 11.85], [3.43, 14.11, 12.0], [5.0, 15.01, 13.2], [2.56, 12.5, 13.23], [4.12, 11.59, 14.43], [0.77, 13.27, 14.58], [3.2, 10.85, 16.44], [1.52, 14.2, 16.6], [2.42, 12.63, 17.79], [4.94, 15.07, 17.82], [4.06, 13.5, 19.01], [0.68, 11.8, 19.18], [3.34, 14.46, 21.0], [1.54, 11.03, 21.23], [10.05, 10.21, 22.54], [2.55, 12.66, 22.32], [1.15, 13.8, 23.47], [4.24, 11.84, 23.76], [7.07, 4.4, 7.67], [8.67, 1.01, 7.26], [7.67, 2.39, 8.61], [5.07, 0.04, 8.65], [6.01, 1.59, 9.85], [9.38, 3.27, 10.0], [6.78, 0.68, 11.85], [8.47, 4.04, 12.0], [10.03, 4.94, 13.2], [7.6, 2.42, 13.23], [9.16, 1.52, 14.43], [5.81, 3.2, 14.58], [8.24, 0.77, 16.44], [6.56, 4.12, 16.6], [7.46, 2.56, 17.79], [9.98, 5.0, 17.82], [9.08, 3.41, 19.0], [5.72, 1.74, 19.18], [8.27, 4.3, 20.98], [6.59, 0.98, 21.23], [5.04, 0.07, 22.46], [7.52, 2.6, 22.43], [6.12, 3.75, 23.63], [9.25, 1.56, 23.72], [7.07, 9.44, 7.67], [8.67, 6.05, 7.26], [7.67, 7.43, 8.61], [5.07, 5.07, 8.65], [6.01, 6.63, 9.85], [9.38, 8.3, 10.0], [6.78, 5.72, 11.85], [8.47, 9.07, 12.0], [10.03, 9.98, 13.2], [7.6, 7.46, 13.23], [9.16, 6.56, 14.43], [5.81, 8.24, 14.58], [8.24, 5.81, 16.44], [6.56, 9.16, 16.6], [7.46, 7.6, 17.79], [9.98, 10.03, 17.82], [9.08, 8.48, 19.05], [5.7, 6.8, 19.14], [8.33, 9.41, 21.08], [6.61, 6.01, 21.11], [5.08, 5.22, 22.42], [7.5, 7.6, 22.35], [6.09, 8.55, 23.63], [9.31, 6.76, 23.56], [7.07, 14.48, 7.67], [8.67, 11.08, 7.26], [7.67, 12.47, 8.61], [5.07, 10.11, 8.65], [6.01, 11.66, 9.85], [9.38, 13.34, 10.0], [6.78, 10.75, 11.85], [8.47, 14.11, 12.0], [10.03, 15.01, 13.2], [7.6, 12.5, 13.23], [9.16, 11.59, 14.43], [5.81, 13.27, 14.58], [8.24, 10.85, 16.44], [6.56, 14.2, 16.6], [7.46, 12.63, 17.79], [9.98, 15.07, 17.82], [9.07, 13.49, 19.02], [5.73, 11.8, 19.18], [8.26, 14.41, 21.01], [6.6, 11.06, 21.23], [5.06, 10.08, 22.41], [7.41, 12.71, 22.48], [5.92, 13.61, 23.77], [9.43, 12.34, 23.56], [6.66, 14.44, 43.18], [0.22, 2.64, 42.9], [2.76, 1.39, 42.66], [8.1, 4.45, 42.62], [2.92, 5.29, 42.49], [8.02, 1.38, 42.34], [4.31, 14.68, 42.27], [7.24, 5.74, 42.14], [1.31, 1.8, 42.02], [4.11, 3.42, 41.84], [0.4, 4.84, 41.87], [5.77, 1.59, 41.59], [0.47, 0.56, 41.41], [5.87, 5.28, 41.32], [8.3, 14.21, 41.25], [1.79, 2.98, 40.94], [8.18, 1.92, 40.1], [1.66, 5.91, 39.77], [4.12, 14.79, 39.79], [9.55, 4.29, 39.67], [4.36, 3.4, 39.54], [9.57, 14.89, 39.31], [5.84, 1.51, 39.18], [8.77, 3.03, 39.03], [2.76, 14.36, 38.94], [5.7, 5.3, 38.8], [1.98, 3.63, 38.67], [7.14, 14.75, 38.42], [2.0, 0.51, 38.3], [7.41, 3.49, 38.21], [9.83, 2.14, 38.15], [3.36, 5.69, 37.87], [9.71, 14.33, 36.98], [3.23, 2.77, 36.7], [5.66, 1.42, 36.63], [1.01, 4.38, 36.55], [5.88, 5.26, 36.41], [1.0, 1.28, 36.16], [7.36, 14.72, 36.04], [0.22, 5.65, 35.92], [4.3, 1.88, 35.81], [7.24, 3.4, 35.67], [3.54, 5.07, 35.55], [8.69, 1.5, 35.3], [3.51, 0.64, 35.16], [8.93, 5.25, 35.08], [1.29, 14.06, 35.02], [4.89, 2.99, 34.74], [1.16, 1.92, 33.84], [4.75, 5.96, 33.56], [7.18, 14.77, 33.5], [2.53, 4.27, 33.41], [7.43, 3.41, 33.29], [2.5, 14.95, 33.03], [8.88, 1.52, 32.91], [1.74, 3.03, 32.77], [5.82, 14.38, 32.66], [8.75, 5.3, 32.54], [5.04, 3.63, 32.42], [0.17, 14.76, 32.17], [5.03, 0.53, 32.04], [0.38, 3.49, 31.95], [2.81, 2.14, 31.88], [6.41, 5.69, 31.6], [2.68, 14.33, 30.71], [6.3, 2.82, 30.45], [8.68, 1.41, 30.38], [4.1, 4.44, 30.24], [8.93, 5.29, 30.15], [4.06, 1.24, 29.93], [0.34, 14.71, 29.76], [3.28, 5.69, 29.6], [7.31, 1.86, 29.56], [0.17, 3.41, 29.39], [6.51, 5.04, 29.28], [1.51, 1.5, 28.95], [6.42, 0.65, 29.01], [1.93, 5.24, 28.77], [4.38, 14.1, 28.92], [7.95, 2.93, 28.46], [4.04, 1.83, 27.71], [7.73, 5.92, 27.33], [0.18, 14.56, 27.24], [5.72, 3.98, 27.13], [0.25, 3.5, 26.99], [5.27, 14.81, 26.75], [1.72, 1.44, 26.63], [4.64, 2.9, 26.61], [8.88, 14.38, 26.31], [1.72, 5.22, 26.18], [8.06, 3.58, 26.18], [2.99, 14.64, 26.26], [8.82, 0.7, 25.49], [3.26, 3.5, 26.0], [5.37, 1.81, 25.61], [9.28, 5.77, 25.32], [6.66, 6.88, 43.18], [0.22, 10.2, 42.9], [2.76, 8.95, 42.66], [8.1, 12.01, 42.62], [2.92, 12.85, 42.49], [8.02, 8.93, 42.34], [4.31, 7.12, 42.27], [7.24, 13.3, 42.14], [1.31, 9.35, 42.02], [4.11, 10.98, 41.84], [0.4, 12.4, 41.87], [5.77, 9.15, 41.59], [0.47, 8.11, 41.41], [5.87, 12.83, 41.32], [8.3, 6.65, 41.25], [1.79, 10.54, 40.94], [8.18, 9.47, 40.1], [1.66, 13.46, 39.77], [4.12, 7.23, 39.79], [9.55, 11.84, 39.67], [4.36, 10.96, 39.54], [9.57, 7.34, 39.31], [5.84, 9.06, 39.18], [8.77, 10.59, 39.03], [2.76, 6.8, 38.94], [5.7, 12.86, 38.8], [1.98, 11.18, 38.67], [7.14, 7.19, 38.42], [2.0, 8.07, 38.3], [7.41, 11.04, 38.21], [9.83, 9.7, 38.15], [3.36, 13.25, 37.87], [9.71, 6.78, 36.98], [3.23, 10.33, 36.7], [5.66, 8.98, 36.63], [1.01, 11.94, 36.55], [5.88, 12.82, 36.41], [1.0, 8.84, 36.16], [7.36, 7.17, 36.04], [0.22, 13.2, 35.92], [4.3, 9.44, 35.81], [7.24, 10.95, 35.67], [3.54, 12.63, 35.55], [8.69, 9.06, 35.3], [3.51, 8.2, 35.16], [8.93, 12.81, 35.08], [1.29, 6.51, 35.02], [4.89, 10.54, 34.74], [1.16, 9.48, 33.84], [4.75, 13.51, 33.56], [7.18, 7.22, 33.5], [2.53, 11.83, 33.41], [7.43, 10.97, 33.29], [2.5, 7.39, 33.03], [8.88, 9.07, 32.91], [1.74, 10.59, 32.77], [5.82, 6.82, 32.66], [8.75, 12.86, 32.54], [5.04, 11.18, 32.42], [0.17, 7.21, 32.17], [5.03, 8.08, 32.04], [0.38, 11.04, 31.95], [2.81, 9.7, 31.88], [6.41, 13.25, 31.6], [2.68, 6.78, 30.71], [6.32, 10.41, 30.4], [8.72, 9.04, 30.29], [3.99, 11.9, 30.34], [8.96, 12.82, 30.12], [4.04, 8.88, 29.91], [0.36, 7.15, 29.79], [3.27, 13.17, 29.68], [7.35, 9.53, 29.5], [0.23, 10.92, 29.38], [6.65, 12.79, 29.25], [1.68, 9.02, 29.02], [6.49, 8.3, 28.88], [1.92, 12.73, 28.82], [4.35, 6.58, 28.72], [7.95, 10.62, 28.39], [4.1, 9.63, 27.6], [7.59, 14.02, 27.22], [0.24, 7.09, 27.27], [5.25, 12.19, 27.33], [0.46, 10.7, 26.93], [5.67, 7.69, 26.71], [1.98, 8.95, 26.65], [4.74, 10.84, 26.66], [8.87, 6.8, 26.53], [1.68, 12.81, 26.29], [8.28, 10.58, 26.02], [3.48, 7.1, 25.75], [8.17, 8.19, 26.14], [3.51, 11.15, 25.59], [6.01, 10.05, 26.05], [9.19, 12.92, 25.53]], "largest_force_eV_per_A": 0.069}, "run_times": ["structure search with the learned potential PET-MAD and D3 (336 atoms): 1,045 s on 16 vCPUs (AMD EPYC).", "r²SCAN+rVV10 potentials and edges of a bulk crystal in our DFT code, 2 runs (24 to 32 atoms): 7 to 19 s each on 16 vCPUs (AMD EPYC, Intel Xeon).", "HSE06 band edges of a bulk crystal in our DFT code, 2 runs (24 to 32 atoms): 12 to 18 s each on 60 vCPUs (AMD EPYC).", "r²SCAN+rVV10 relaxation of a slab in our DFT code, 3 runs (144 to 336 atoms): 148 to 1,799 s each on 16 vCPUs (AMD EPYC).", "r²SCAN+rVV10 single point of a slab in our DFT code, 3 runs (144 to 336 atoms): 82 to 484 s each on 16 vCPUs (AMD EPYC)."]}